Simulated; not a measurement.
{"formula": "Rb3LiTi7O16", "space_group": "P1", "property": "effective masses", "method": {"name": "r²SCAN without spin–orbit coupling or phonons, as the bare bands' conductivity masses, averaged over each edge's carriers at 300 K", "program": "The DFT code and BoltzTraP2 26.3.1", "known_error": "In our tests against HSE06 with spin–orbit coupling, r²SCAN's mean masses were 8% off for the electrons of 12 semiconductors and 13% off for the holes of nine, which were mostly too light."}, "notes": ["A carrier's mass is the harmonic mean over directions.", "The distance to the next band is the least at one k-point, among the states within 0.1 eV of the edge.", "Values are capped at 50 mₑ. A heavier mass is only rough, and the interpolation's noise can make it far too light.", "Coordinates of k are in the reciprocal axes of the conventional cell.", "The remaining notes are on the crystal's structure and ground state.", "In a wide-gap oxide of Ti, V, Nb, Ta, Mo or W, the gap in r²SCAN is typically 0 to 15% below the measured edge of absorption, by our tests."], "caution": "The crystal's structure or ground state is in some doubt; see the notes after the results.", "structure": {"cell": {"a": 7.065, "b": 7.036, "c": 8.422, "alpha": 89.1, "beta": 105.08, "gamma": 114.69}, "sites": [["Rb", "1a", 0, 0, 0], ["Rb", "1a", 0.3878, 0.5891, -0.0026], ["Rb", "1a", 0.6892, 0.2909, -0.0153], ["Li", "1a", 0.3275, 0.3387, 0.356], ["Ti", "1a", 0.0497, 0.2497, 0.6087], ["Ti", "1a", 0.0835, 0.5793, 0.3507], ["Ti", "1a", 0.2969, 1.0026, 0.6117], ["Ti", "1a", 0.5433, 0.7419, 0.61], ["Ti", "1a", 0.5659, 0.0975, 0.3517], ["Ti", "1a", 0.7923, 0.4966, 0.6119], ["Ti", "1a", 0.8313, 0.8404, 0.3696], ["O", "1a", -0.0314, 0.3871, 0.7512], ["O", "1a", -0.1049, 0.6929, 0.2273], ["O", "1a", 0.0269, 0.7428, 0.5646], ["O", "1a", 0.0997, 0.0912, 0.4344], ["O", "1a", 0.1225, 0.4456, 0.204], ["O", "1a", 0.2385, 0.1588, 0.7546], ["O", "1a", 0.2655, 0.4995, 0.5541], ["O", "1a", 0.3506, 0.8474, 0.421], ["O", "1a", 0.4184, 0.1898, 0.2041], ["O", "1a", 0.4756, 0.8947, 0.7508], ["O", "1a", 0.533, 0.2321, 0.5544], ["O", "1a", 0.6121, 0.6066, 0.4348], ["O", "1a", 0.7076, 0.6276, 0.7556], ["O", "1a", 0.6649, 0.9507, 0.2279], ["O", "1a", 0.7805, 0.9895, 0.5641], ["O", "1a", 0.852, 0.3483, 0.4247]], "relaxed_in": "r²SCAN", "starting_structure": "a guess, made by putting other elements into another crystal's structure, and relaxing or resizing it with learned potentials"}, "values": {"electron_mass_mₑ": 2.6, "electron_masses_by_direction_mₑ": {"along [110]": 1.0, "along [1−10]": 6.5, "normal to the ab plane": "over 50"}, "electron_density_of_states_mass_mₑ": 9.8, "effective_density_of_conduction_states_at_300_K_per_cm3": 7.7e+20, "conduction_bottom_at": "near k = (0.24, 0.23, −0.45)", "distance_to_the_next_conduction_band_eV": 0.03, "hole_mass_mₑ": 1.2, "hole_masses_by_direction_mₑ": {"at 5° from [1−10]": 0.68, "at 5° from [110]": 1.0, "normal to the ab plane": "over 50"}, "hole_density_of_states_mass_mₑ": 2.6, "effective_density_of_valence_states_at_300_K_per_cm3": 1e+20, "valence_top_at": "zone-boundary point k = (0, 0, 0.5)", "distance_to_the_next_valence_band_eV": 0.17}, "ground_state": {"method": "r²SCAN", "program": "dft", "energy_above_hull_meV_per_atom": 0, "magnetic_order": "none"}, "notes_on_the_results": {"notes": ["The conduction band comes within 0.02 eV of its bottom at a point near k = (0.24, 0.23, 0.34) too.", "Electrons, whose edge lies at a point near k = (0.24, 0.23, −0.45): 1.00 mₑ along [110], 6.46 along [1−10] and over 800 normal to the ab plane, with a harmonic mean of 2.61. Their band comes within 0.02 eV of that edge at a point near k = (0.24, 0.23, 0.34). Their density-of-states mass, with all bands and valleys, is 9.82 mₑ. At the edge's own wavevector, the next band lies 0.18 eV higher. Among the states within 0.1 eV of the edge, that vertical distance falls to about 0.03 eV.", "Holes, whose edge lies at the zone-boundary point k = (0, 0, 0.5): 0.68 mₑ at 5° from [1−10], 1.03 at 5° from [110] and 4200 normal to the ab plane, with a harmonic mean of 1.22. Their density-of-states mass, with all bands and valleys, is 2.59 mₑ. At the edge's own wavevector, the next band lies 0.27 eV lower. Among the states within 0.1 eV of the edge, that vertical distance falls to about 0.17 eV.", "The remaining notes are on the crystal's structure and ground state.", "The crystal's relaxation moved far from the starting structure."]}, "run_times": {"this_property": ["r²SCAN single point with band energies, 6 runs (27 atoms, 36 k-points): from 16 s (bands at 2 k-points) to 2.5 min (bands at 320 k-points) on 16 vCPUs (Intel Xeon), summing to 8.1 min.", "BoltzTraP2, band interpolation and Boltzmann transport (27 atoms, 10 bands, 603 irreducible k-points): 12 s on 4 vCPUs (AMD EPYC).", "Together these used 2.2 vCPU-hours."]}}